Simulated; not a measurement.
{"material": "P6₃/mmc Ta₂AlC(0001) on I4mm BaSrTi₂O₆(100) [perovskite (110)]", "family": "metals on semiconductors and insulators", "design": {"substrate": "BaSrTi2O6", "film": "Ta2AlC", "fit": 1}, "method": "One abrupt interface between two stoichiometric slabs in vacuum, at 0 K, with the film strained to the substrate. Indices are on the axes of each space group's standard setting. Each crystal was relaxed beforehand in r²SCAN+rVV10 in VASP. The learned potential PET-MAD ranked its faces and endings, and with D3 chose the arrangement, and but for magnetic metals and some other magnets set the film's thinning and inner displacements and each slab's far face, which DFT holds as they are. r²SCAN+rVV10 in our DFT code (PAW, 480 eV, dipole correction) relaxed up to 6 Å on each side of the interface, and the same atoms of each slab alone, for up to three pairs of endings. The values are those of the pair with the highest work of separation less the cost of its two cuts, which is the potential's less what the bare slabs gain in DFT. Band edges are those of the unstrained bulk crystals in HSE06, plus any spin–orbit shift from r²SCAN in VASP, lined up by the atoms' potentials in each slab's middle, and followed to the interface along any field there.", "check_against_measurements": {"summary": "The barriers were compared with published measurements on 249 pairs, whatever face was measured and with a pair's two barriers related by its measured gap, and were 0.45 eV off for electrons and 0.53 for holes (root mean square), with the largest misses on wide gaps. Their differences between two substrates under one metal beat predicting none, though for electrons only narrowly without the gaps of over 5 eV, but those between two metals on one substrate didn't: they were 0.44 eV off against 0.38, though 70% of those measured at 0.2 eV or more had the right sign. The works were compared with those of 62 pairs, mostly from liquid drops on ceramics or glass and then raised by 28% (the median by which the solid metals' calculated surface energies exceed their liquids' measured surface tensions), and were 0.76 J/m² too high on average, most of all on nitrides, SiC and diamond, and their differences were worse than predicting none (1.04 against 0.54 J/m²). The dipole is unchecked. Where two metals' barriers were calculated to differ by 0.65 eV or more, the measured difference was typically a third of that, so a ranking of metals is the calculation's, and may not hold in real contacts. The 25 electron barriers that were calculated at 0.6 eV or less, with 1.5 eV or more for holes, were 0.5 eV too low on average. About a fifth of the library was added after this comparison: most of its magnets, ordered alloys and semimetals, every crystal of over 24 atoms, and those with Pr, Nd or a noble gas. Eleven electron barriers with those metals, seven of them Cr's, were then 0.77 eV off, or 0.43 without Cr on BN, which was 2.2 eV too low. Three more were stopped unfinished.", "properties": {"electron barrier": {"bar": "missed, with an error in a change of substrate of 0.63 eV, against a bar of 0.40 and 1.31 for predicting no change", "least_change_taken_as_resolved": "0.65 eV"}, "hole barrier": {"bar": "missed, with an error in a change of substrate of 0.80 eV, against a bar of 0.40 and 1.71 for predicting no change", "least_change_taken_as_resolved": "0.8 eV"}}, "failed": {"a barrier's change between two metals on one substrate": "an error of 0.44 eV, against a bar of 0.40 and 0.38 for predicting no change", "work of separation": "an error in a change of 1.04 J/m², against a bar of 0.45 and 0.54 for predicting no change"}}, "known_limit": "Against measurements of liquid metals on crystals with a gap, this method's works of separation did worse than predicting no change. They are those of ideal, clean faces, and can be many times the measured ones, above all on diamond, SiC and nitrides. Our DFT code often warns that a k-mesh, which is shifted off Γ, lacks the crystal's symmetry. For 107 bulk crystals with that warning, the HSE06 gaps were within 0.1 eV of VASP's. Its effect on the slabs is untested.", "warnings": ["BaSrTi₂O₆ is a small ordered cell, which stands for a crystal whose mixed atoms are usually disordered. Its gap and band edges may differ from a random one's by a few tenths of an eV.", "Nothing tests how far the two crystals would react in time, or whether this interface could be grown. Other faces, endings or oxygen contents can give very different values."], "caution": "Some of these results are doubtful; see the notes after them.", "substrate": {"formula": "BaSrTi2O6", "space_group": "I4mm", "lattice_lengths_A": [5.577, 5.577, 7.928], "face": "(100)", "cells_in_the_ending": 1, "outer_planes_before_relaxing": "O₂, BaSrTi₂O₂ at 1.4 Å, O₄ at 2.8 Å (the cut goes through a plane of O₄, and leaves it partly filled, with O₂)", "on_the_relaxed_bare_face": "each element's outermost atom lies at a depth of 0.0 Å for O, 0.9 Å for Ba, 1.1 Å for Sr and 1.2 Å for Ti", "hse06_gap_eV": 3.31, "r2scan_rvv10_gap_without_spin_orbit_coupling_eV": 2.23, "spin_orbit_coupling_included": true, "bare_ionisation_energy_eV": 7.02, "bare_electron_affinity_eV": 3.72}, "film": {"formula": "Ta2AlC", "space_group": "P6_3/mmc", "lattice_lengths_A": [3.068, 3.068, 13.912], "face": "(0001)", "cells_in_the_ending": 1, "outer_planes_before_relaxing": "Ta, C at 1.3 Å, Ta at 2.5 Å", "on_the_relaxed_bare_face": "each element's outermost atom lies at a depth of 0.0 Å for Ta, 1.2 Å for C and 4.7 Å for Al", "note": "The lattice lengths are the unstrained crystal's, and the bare levels the strained film's.", "bare_work_function_eV": 5.14}, "fit": "11 cells of Ta₂AlC(0001) on 2 of BaSrTi₂O₆(100), with [5-4-10] along [001], in 88.4 Å² and 228 atoms; the film is strained by +2.4% and −3.7% in the plane and +0.9% along its normal", "values": {"electron_barrier_eV": 0.08, "hole_barrier_eV": 3.23, "work_of_separation_J_per_m2": 2.23, "shortest_distance_across_A": 2.13, "interface_dipole_eV": 1.35}, "standard_errors": {"electron_barrier_eV": 0.2, "hole_barrier_eV": 0.2, "interface_dipole_eV": 0.2}, "definitions": {"electron_barrier_eV": "The substrate's conduction edge less the Fermi level.", "hole_barrier_eV": "The Fermi level less the substrate's valence edge.", "work_of_separation_J_per_m2": "The energy to part the interface into two relaxed slabs, with the film still strained.", "shortest_distance_across_A": "The shortest distance between an atom of the substrate and one of the film.", "interface_dipole_eV": "How far joining raises the film's levels against the substrate's, from where a common vacuum level puts them.", "standard_errors": "Rough allowances for tied endings, a field in a slab, charge in r²SCAN's bands or a semimetal's gap on the k-mesh. They aren't statistical, and leave out the method's own error."}, "search": ["the learned potential PET-MAD, with D3's dispersion, relaxed 64 placings of 2 pairs of endings, and has a work of separation of 2.60 J/m² for this one", "BaSrTi₂O₆ ends, before relaxing and in one cell of its face, in O₂, BaSrTi₂O₂ at 1.4 Å, O₄ at 2.8 Å (the cut goes through a plane of O₄, and leaves it partly filled, with O₂)", "Ta₂AlC ends, before relaxing and in one cell of its face, in Ta, C at 1.3 Å, Ta at 2.5 Å", "BaSrTi₂O₆'s indices are on its ordered cell's axes, and its (100) is the (110) face of its parent perovskite"], "other_endings": ["in the same DFT with Ta₂AlC ending in Al, Ta at 2.2 Å, which ranks 0.72 J/m² behind: electron barrier 0.06 eV, hole barrier 3.25 eV, dipole +0.59 eV and work of separation 1.62 J/m², with a bare work function of 4.37 eV for Ta₂AlC and Al–O nearest across (its joined cell's furthest atom, of O, moved 0.62 Å; less sure, for charge in r²SCAN's own bands)"], "bonding": "shortest distance across 2.13 Å (Ta–O, the film's atom first); contacts within 1.17 times their covalent radii and 0.7 Å of both atoms' shortest: Ta–O 15.8 per nm² at 2.13–2.30 Å", "structure": {"cell_A": [[0.0, 7.928, 0.0], [-11.154, 0.0, 0.0], [0.0, 0.0, 46.08]], "symbols": "O O Ba Sr Ti Ti O O O O O O Ba Sr Ti Ti O O O O O O Ba Sr Ti Ti O O O O O O Ba Sr Ti Ti O O O O O O Ba Sr Ti Ti O O O O O O Ba Sr Ti Ti O O O O O O Ba Sr Ti Ti O O O O O O Ba Sr Ti Ti O O O O O O Ba Sr Ti Ti O O O O O O Ba Sr Ti Ti O O O O O O Ba Sr Ti Ti O O O O O O Ba Sr Ti Ti O O O O O O Ba Sr Ti Ti O O O O O O Ba Sr Ti Ti O O O O Al Ta C Ta Al Ta C Ta Al Ta C Ta Al Ta C Ta Al Ta C Ta Al Ta C Ta Al Ta C Ta Al Ta C Ta Al Ta C Ta Al Ta C Ta Al Ta C Ta Al Ta C Ta Al Ta C Ta Al Ta C Ta Al Ta C Ta Al Ta C Ta Al Ta C Ta Al Ta C Ta Al Ta C Ta Al Ta C Ta Al Ta C Ta Al Ta C Ta", "substrate_atoms": 140, "positions_from_the_learned_potential_A": [[-4.37, 2.05, 6.83], [-1.24, 5.78, 6.83], [-5.58, 7.88, 7.75], [-5.61, 3.92, 8.0], [-2.54, 5.9, 8.0], [-3.07, 1.96, 7.99], [-2.81, 7.87, 7.87], [-2.77, 3.89, 7.99], [-1.52, 5.95, 9.48], [-4.36, 5.86, 9.18], [-4.08, 1.87, 9.48], [-1.24, 1.91, 9.2], [-2.8, 3.93, 10.75], [-2.78, 7.92, 10.74], [-5.64, 1.98, 10.71], [-5.52, 5.98, 10.71], [-5.59, 3.87, 10.71], [-5.56, 7.84, 10.72], [-4.18, 1.91, 12.12], [-1.4, 1.91, 12.12], [-1.39, 5.87, 12.12], [-4.19, 5.87, 12.12], [-5.58, 7.89, 13.51], [-5.58, 3.95, 13.51], [-2.79, 5.95, 13.51], [-2.79, 1.98, 13.51], [-2.79, 7.84, 13.51], [-2.79, 3.88, 13.51], [-1.39, 5.87, 14.9], [-4.19, 5.87, 14.9], [-4.18, 1.91, 14.91], [-1.4, 1.91, 14.91], [-2.79, 3.93, 16.3], [-2.79, 7.92, 16.3], [-5.58, 1.98, 16.3], [-5.58, 5.95, 16.3], [-5.58, 3.88, 16.3], [-5.58, 7.84, 16.3], [-4.18, 1.91, 17.69], [-1.4, 1.91, 17.69], [-1.39, 5.87, 17.7], [-4.19, 5.87, 17.7], [-5.58, 7.89, 19.09], [-5.58, 3.95, 19.09], [-2.79, 5.95, 19.09], [-2.79, 1.98, 19.09], [-2.79, 7.84, 19.09], [-2.79, 3.88, 19.09], [-1.43, 5.91, 20.55], [-4.19, 5.91, 20.53], [-4.16, 1.9, 20.57], [-1.38, 1.91, 20.5], [-2.79, 3.92, 21.87], [-2.78, 7.86, 21.83], [-5.58, 1.94, 21.85], [-5.55, 5.9, 21.86], [-5.58, 3.91, 21.86], [-5.57, 7.88, 21.95], [-4.2, 2.0, 23.43], [-1.38, 1.99, 23.27], [-1.36, 5.75, 23.48], [-4.19, 5.79, 23.37], [-5.55, 7.88, 24.61], [-5.62, 3.93, 24.43], [-2.78, 5.79, 24.73], [-2.75, 1.79, 24.62], [-2.74, 7.85, 24.47], [-2.77, 3.79, 25.08], [-5.01, 5.6, 26.19], [-1.07, 1.95, 26.04], [-9.95, 2.05, 6.83], [-6.82, 5.78, 6.83], [-0.0, 7.88, 7.75], [-0.03, 3.92, 8.0], [-8.11, 5.9, 8.0], [-8.64, 1.96, 7.99], [-8.38, 7.87, 7.87], [-8.35, 3.89, 7.99], [-7.09, 5.95, 9.48], [-9.94, 5.86, 9.18], [-9.66, 1.87, 9.48], [-6.81, 1.91, 9.2], [-8.38, 3.93, 10.75], [-8.36, 7.92, 10.74], [-0.06, 1.98, 10.71], [-11.1, 5.98, 10.71], [-0.01, 3.87, 10.71], [-11.14, 7.84, 10.72], [-9.76, 1.91, 12.12], [-6.97, 1.91, 12.12], [-6.97, 5.87, 12.12], [-9.76, 5.87, 12.12], [0.0, 7.89, 13.51], [0.0, 3.95, 13.51], [-8.37, 5.95, 13.51], [-8.37, 1.98, 13.51], [-8.37, 7.84, 13.51], [-8.37, 3.88, 13.51], [-6.97, 5.87, 14.9], [-9.76, 5.87, 14.9], [-9.76, 1.91, 14.91], [-6.97, 1.91, 14.91], [-8.37, 3.93, 16.3], [-8.37, 7.92, 16.3], [0.0, 1.98, 16.3], [0.0, 5.95, 16.3], [0.0, 3.88, 16.3], [0.0, 7.84, 16.3], [-9.76, 1.91, 17.69], [-6.97, 1.91, 17.69], [-6.97, 5.87, 17.7], [-9.76, 5.87, 17.7], [0.0, 7.89, 19.09], [0.0, 3.95, 19.09], [-8.37, 5.95, 19.09], [-8.37, 1.98, 19.09], [-8.37, 7.84, 19.09], [-8.37, 3.88, 19.09], [-6.98, 5.91, 20.55], [-9.77, 5.9, 20.51], [-9.71, 1.9, 20.56], [-6.96, 1.9, 20.55], [-8.36, 3.91, 21.86], [-8.36, 7.88, 21.8], [-0.04, 1.94, 21.83], [-11.13, 5.87, 21.84], [-11.15, 3.91, 21.82], [-11.15, 7.87, 21.91], [-9.81, 2.09, 23.48], [-6.97, 2.03, 23.42], [-6.96, 5.88, 23.4], [-9.77, 5.82, 23.29], [-0.01, 7.86, 24.52], [-0.0, 3.91, 24.5], [-8.38, 5.99, 24.6], [-8.41, 1.9, 24.67], [-8.44, 0.01, 24.48], [-8.28, 4.1, 25.09], [-9.96, 5.93, 26.12], [-5.82, 2.27, 26.29], [-9.88, 5.86, 39.25], [-8.52, 4.68, 37.02], [-10.22, 4.21, 35.76], [-9.89, 5.91, 34.49], [-8.55, 4.74, 32.25], [-9.87, 5.88, 30.0], [-10.21, 4.2, 28.64], [-8.55, 4.59, 27.2], [-7.85, 0.1, 39.25], [-6.5, 6.84, 37.02], [-8.19, 6.38, 35.76], [-7.86, 0.14, 34.49], [-6.52, 6.9, 32.25], [-7.87, 0.12, 30.01], [-8.19, 6.3, 28.69], [-6.44, 6.71, 27.55], [-8.86, 2.98, 39.25], [-7.51, 1.8, 37.02], [-9.21, 1.33, 35.76], [-8.87, 3.03, 34.49], [-7.54, 1.85, 32.25], [-8.88, 3.05, 29.96], [-9.21, 1.32, 28.76], [-7.46, 1.76, 27.56], [-4.81, 7.31, 39.25], [-3.45, 6.12, 37.02], [-5.15, 5.66, 35.76], [-4.82, 7.35, 34.49], [-3.48, 6.18, 32.25], [-4.8, 7.37, 30.06], [-5.14, 5.66, 28.87], [-3.48, 6.14, 27.57], [-5.82, 2.26, 39.25], [-4.47, 1.07, 37.02], [-6.17, 0.61, 35.76], [-5.83, 2.31, 34.49], [-4.49, 1.13, 32.25], [-5.84, 2.29, 30.06], [-6.15, 0.56, 28.77], [-4.48, 1.16, 27.55], [-6.83, 5.14, 39.25], [-5.48, 3.96, 37.02], [-7.18, 3.49, 35.76], [-6.84, 5.19, 34.49], [-5.51, 4.02, 32.25], [-6.88, 5.16, 30.02], [-7.17, 3.48, 28.72], [-5.44, 3.98, 27.59], [-1.76, 6.58, 39.25], [-0.41, 5.4, 37.02], [-2.11, 4.93, 35.76], [-1.77, 6.63, 34.49], [-0.44, 5.46, 32.25], [-1.74, 6.62, 30.03], [-2.12, 4.93, 28.72], [-0.42, 5.47, 27.5], [-2.78, 1.54, 39.25], [-1.43, 0.35, 37.02], [-3.12, 7.82, 35.76], [-2.79, 1.58, 34.49], [-1.45, 0.41, 32.25], [-2.78, 1.62, 30.02], [-3.11, 7.83, 28.8], [-1.49, 0.4, 27.5], [-3.79, 4.42, 39.25], [-2.44, 3.24, 37.02], [-4.14, 2.77, 35.76], [-3.8, 4.47, 34.49], [-2.47, 3.3, 32.25], [-3.77, 4.46, 30.04], [-4.08, 2.79, 28.75], [-2.37, 3.27, 27.24], [-10.89, 0.82, 39.25], [-9.54, 7.56, 37.02], [-0.08, 7.1, 35.76], [-10.9, 0.86, 34.49], [-9.56, 7.62, 32.25], [-10.89, 0.85, 30.02], [-0.05, 7.12, 28.72], [-9.46, 7.52, 27.49], [-0.75, 3.7, 39.25], [-10.55, 2.52, 37.02], [-1.1, 2.05, 35.76], [-0.76, 3.75, 34.49], [-10.58, 2.57, 32.25], [-0.76, 3.77, 29.96], [-1.11, 2.06, 28.75], [-10.57, 2.42, 27.48]], "relaxed_positions_A": [[-4.37, 2.05, 6.83], [-1.24, 5.78, 6.83], [-5.58, 7.88, 7.75], [-5.61, 3.92, 8.0], [-2.54, 5.9, 8.0], [-3.07, 1.96, 7.99], [-2.81, 7.87, 7.87], [-2.77, 3.89, 7.99], [-1.52, 5.95, 9.48], [-4.36, 5.86, 9.18], [-4.08, 1.87, 9.48], [-1.24, 1.91, 9.2], [-2.8, 3.93, 10.75], [-2.78, 7.92, 10.74], [-5.64, 1.98, 10.71], [-5.52, 5.98, 10.71], [-5.59, 3.87, 10.71], [-5.56, 7.84, 10.72], [-4.18, 1.91, 12.12], [-1.4, 1.91, 12.12], [-1.39, 5.87, 12.12], [-4.19, 5.87, 12.12], [-5.58, 7.89, 13.51], [-5.58, 3.95, 13.51], [-2.79, 5.95, 13.51], [-2.79, 1.98, 13.51], [-2.79, 7.84, 13.51], [-2.79, 3.88, 13.51], [-1.39, 5.87, 14.9], [-4.19, 5.87, 14.9], [-4.18, 1.91, 14.91], [-1.4, 1.91, 14.91], [-2.79, 3.93, 16.3], [-2.79, 7.92, 16.3], [-5.58, 1.98, 16.3], [-5.58, 5.95, 16.3], [-5.58, 3.88, 16.3], [-5.58, 7.84, 16.3], [-4.18, 1.91, 17.69], [-1.4, 1.91, 17.69], [-1.39, 5.87, 17.7], [-4.19, 5.87, 17.7], [-5.58, 7.89, 19.09], [-5.58, 3.95, 19.09], [-2.79, 5.95, 19.09], [-2.79, 1.98, 19.09], [-2.79, 7.84, 19.09], [-2.79, 3.88, 19.09], [-1.42, 5.91, 20.56], [-4.19, 5.91, 20.52], [-4.16, 1.9, 20.56], [-1.39, 1.9, 20.52], [-2.8, 3.91, 21.86], [-2.8, 7.87, 21.83], [-5.57, 1.94, 21.84], [-5.57, 5.9, 21.85], [-5.58, 3.91, 21.85], [-5.57, 7.88, 21.96], [-4.19, 2.0, 23.44], [-1.39, 2.01, 23.32], [-1.39, 5.73, 23.49], [-4.19, 5.78, 23.35], [-5.57, 7.89, 24.61], [-5.61, 3.93, 24.44], [-2.83, 5.82, 24.67], [-2.73, 1.83, 24.63], [-2.78, 7.83, 24.49], [-2.82, 3.79, 25.1], [-4.96, 5.64, 26.17], [-1.05, 1.96, 26.07], [-9.95, 2.05, 6.83], [-6.82, 5.78, 6.83], [-0.0, 7.88, 7.75], [-0.03, 3.92, 8.0], [-8.11, 5.9, 8.0], [-8.64, 1.96, 7.99], [-8.38, 7.87, 7.87], [-8.35, 3.89, 7.99], [-7.09, 5.95, 9.48], [-9.94, 5.86, 9.18], [-9.66, 1.87, 9.48], [-6.81, 1.91, 9.2], [-8.38, 3.93, 10.75], [-8.36, 7.92, 10.74], [-0.06, 1.98, 10.71], [-11.1, 5.98, 10.71], [-0.01, 3.87, 10.71], [-11.14, 7.84, 10.72], [-9.76, 1.91, 12.12], [-6.97, 1.91, 12.12], [-6.97, 5.87, 12.12], [-9.76, 5.87, 12.12], [0.0, 7.89, 13.51], [0.0, 3.95, 13.51], [-8.37, 5.95, 13.51], [-8.37, 1.98, 13.51], [-8.37, 7.84, 13.51], [-8.37, 3.88, 13.51], [-6.97, 5.87, 14.9], [-9.76, 5.87, 14.9], [-9.76, 1.91, 14.91], [-6.97, 1.91, 14.91], [-8.37, 3.93, 16.3], [-8.37, 7.92, 16.3], [0.0, 1.98, 16.3], [0.0, 5.95, 16.3], [0.0, 3.88, 16.3], [0.0, 7.84, 16.3], [-9.76, 1.91, 17.69], [-6.97, 1.91, 17.69], [-6.97, 5.87, 17.7], [-9.76, 5.87, 17.7], [0.0, 7.89, 19.09], [0.0, 3.95, 19.09], [-8.37, 5.95, 19.09], [-8.37, 1.98, 19.09], [-8.37, 7.84, 19.09], [-8.37, 3.88, 19.09], [-6.99, 5.91, 20.55], [-9.77, 5.9, 20.52], [-9.73, 1.89, 20.56], [-6.97, 1.9, 20.55], [-8.37, 3.91, 21.86], [-8.36, 7.86, 21.8], [-0.02, 1.94, 21.82], [-11.15, 5.87, 21.84], [-11.16, 3.9, 21.83], [-11.15, 7.87, 21.95], [-9.81, 2.09, 23.5], [-6.98, 2.06, 23.42], [-6.97, 5.85, 23.4], [-9.78, 5.79, 23.33], [-0.02, 7.84, 24.55], [-0.01, 3.92, 24.51], [-8.39, 5.93, 24.62], [-8.39, 1.87, 24.64], [-8.41, -0.0, 24.47], [-8.28, 4.08, 25.13], [-9.96, 5.97, 26.16], [-5.81, 2.3, 26.32], [-9.84, 5.92, 39.29], [-8.49, 4.73, 37.06], [-10.19, 4.27, 35.8], [-9.85, 5.96, 34.53], [-8.52, 4.79, 32.29], [-9.86, 5.93, 30.03], [-10.18, 4.23, 28.72], [-8.51, 4.66, 27.34], [-7.81, 0.15, 39.29], [-6.46, 6.89, 37.06], [-8.16, 6.43, 35.8], [-7.82, 0.2, 34.53], [-6.49, 6.95, 32.29], [-7.85, 0.16, 30.06], [-8.15, 6.35, 28.75], [-6.41, 6.76, 27.57], [-8.83, 3.03, 39.29], [-7.48, 1.85, 37.06], [-9.17, 1.38, 35.8], [-8.84, 3.08, 34.53], [-7.5, 1.91, 32.29], [-8.84, 3.08, 30.01], [-9.19, 1.37, 28.81], [-7.45, 1.78, 27.62], [-4.77, 7.36, 39.29], [-3.42, 6.17, 37.06], [-5.12, 5.71, 35.8], [-4.78, 7.4, 34.53], [-3.45, 6.23, 32.29], [-4.78, 7.4, 30.09], [-5.1, 5.7, 28.89], [-3.46, 6.16, 27.59], [-5.79, 2.31, 39.29], [-4.43, 1.13, 37.06], [-6.13, 0.66, 35.8], [-5.8, 2.36, 34.53], [-4.46, 1.19, 32.29], [-5.8, 2.33, 30.08], [-6.14, 0.61, 28.82], [-4.45, 1.16, 27.64], [-6.8, 5.2, 39.29], [-5.45, 4.01, 37.06], [-7.15, 3.55, 35.8], [-6.81, 5.24, 34.53], [-5.47, 4.07, 32.29], [-6.84, 5.22, 30.05], [-7.13, 3.51, 28.76], [-5.41, 4.01, 27.65], [-1.73, 6.64, 39.29], [-0.38, 5.45, 37.06], [-2.08, 4.99, 35.8], [-1.74, 6.68, 34.53], [-0.4, 5.51, 32.29], [-1.72, 6.67, 30.06], [-2.09, 4.97, 28.76], [-0.37, 5.47, 27.58], [-2.74, 1.59, 39.29], [-1.39, 0.41, 37.06], [-3.09, 7.87, 35.8], [-2.75, 1.64, 34.53], [-1.42, 0.46, 32.29], [-2.74, 1.65, 30.04], [-3.08, 7.85, 28.83], [-1.46, 0.45, 27.58], [-3.76, 4.47, 39.29], [-2.41, 3.29, 37.06], [-4.1, 2.82, 35.8], [-3.77, 4.52, 34.53], [-2.43, 3.35, 32.29], [-3.74, 4.5, 30.08], [-4.07, 2.84, 28.79], [-2.37, 3.33, 27.31], [-10.86, 0.87, 39.29], [-9.5, 7.61, 37.06], [-0.05, 7.15, 35.8], [-10.87, 0.92, 34.53], [-9.53, 7.67, 32.29], [-10.86, 0.89, 30.05], [-0.04, 7.17, 28.75], [-9.43, 7.59, 27.55], [-0.72, 3.75, 39.29], [-10.52, 2.57, 37.06], [-1.06, 2.1, 35.8], [-0.73, 3.8, 34.53], [-10.54, 2.63, 32.29], [-0.72, 3.8, 30.02], [-1.08, 2.1, 28.79], [-10.55, 2.48, 27.53]], "largest_force_eV_per_A": 0.065}, "notes_on_the_results": {"warnings": ["BaSrTi₂O₆'s bare levels, and so the dipole, are those of its partly filled plane, and may be far from a real surface's. So may the line-up, where the crystals hardly bond.", "The Fermi level has reached r²SCAN's own conduction band, whose carriers hold it back, so the barriers are less sure. The edges are read just behind the relaxed atoms.", "The joined cell has rearranged, moving an atom of O in BaSrTi₂O₆ by 1.2 Å, and another search could end elsewhere.", "The crystals have begun to react or mix, and the values include that. These atoms have lost at least half of their shortest bonds to their own crystal, and are bonded to the other: 2 O of BaSrTi₂O₆ (from Ti to Ta)."]}, "run_times": ["structure search with the learned potential PET-MAD and D3 (228 atoms): 882 s on 16 vCPUs (AMD EPYC).", "r²SCAN+rVV10 potentials and edges of a bulk crystal in our DFT code (10 atoms): 10 s on 16 vCPUs (AMD EPYC).", "HSE06 band edges of a bulk crystal in our DFT code (10 atoms): 11 s on 16 vCPUs (AMD EPYC).", "r²SCAN+rVV10 relaxation of a slab in our DFT code, 5 runs (88 to 228 atoms): 94 to 1,650 s each on 16 vCPUs (AMD EPYC, Intel Xeon).", "r²SCAN+rVV10 single point of a slab in our DFT code, 2 runs (228 atoms): 377 to 481 s each on 60 vCPUs (Intel Xeon).", "r²SCAN+rVV10 single point of a slab in our DFT code, 3 runs (88 to 140 atoms): 63 to 222 s each on 16 vCPUs (AMD EPYC, Intel Xeon)."]}